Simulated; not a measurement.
{"material": "amorphous Si₇₀Ta₃₀ oxide", "family": "silicate, aluminate and oxynitride glasses", "design": {"Al": 0, "Mg": 0, "Sr": 0, "La": 0, "Y": 0, "Sc": 0, "Ta": 30, "Ti": 0, "nitrogen": 0}, "nominal_atomic_percent": {"Si": 22.22, "Ta": 9.52, "O": 68.25}, "method": "One small cell of this glass, which a learned potential quenched from the melt. r²SCAN in the DFT code relaxed the atoms without spin, in a cell whose volume the potential had set, and HSE06 was run on the result. A gap lies between a cell's highest filled and lowest empty levels at Γ, so tail and defect states count. The formation energy is from the elements' crystals and O₂ and N₂ molecules, with no correction. The quench is many orders of magnitude faster than any real melt's, and the glass has no hydrogen or pores, so a deposited film may be denser or lighter. This composition may crystallise or unmix when it is really melted.", "check_against_measurements": "None of these values has been checked against measurements.", "atoms_in_the_cell": {"O": 56, "Si": 18, "Ta": 8}, "shows_crystalline_order": false, "formation_energy_ev_per_atom": -2.941, "r2scan_gap_ev": 4.419, "hse06_gap_ev": 5.568, "relaxation": {"converged": true, "steps": 8, "energy_change_ev": -0.218, "largest_force_left_ev_per_angstrom": 0.05}, "structure_from_the_learned_potential": {"cubic_cell_side_angstrom": 10.883, "positions_angstrom": {"O": [[8.699, 3.273, 6.704], [1.184, 1.428, 2.418], [6.038, 7.01, 0.419], [2.072, 9.055, 8.266], [2.016, 5.371, 4.771], [8.928, 5.89, 7.774], [4.11, 5.498, 3.225], [8.429, 7.72, 5.601], [8.054, 10.33, 5.273], [3.329, 3.102, 2.39], [3.911, 2.269, 4.945], [0.692, 5.418, 8.213], [3.604, 0.11, 2.886], [4.407, 4.768, 5.75], [3.828, 2.849, 7.477], [0.885, 9.125, 0.886], [4.763, 2.595, 9.999], [10.008, 3.297, 9.25], [6.468, 9.639, 10.532], [4.027, 9.575, 6.535], [10.54, 4.822, 5.719], [7.669, 0.972, 7.386], [10.122, 10.473, 2.369], [7.129, 1.519, 10.527], [2.587, 0.192, 0.494], [5.31, 5.652, 9.19], [10.232, 7.84, 9.191], [8.134, 8.752, 3.205], [6.143, 2.783, 6.143], [1.758, 2.578, 9.735], [10.141, 0.458, 6.47], [0.258, 7.679, 6.779], [1.519, 7.079, 10.245], [5.195, 0.609, 0.97], [0.152, 3.606, 0.718], [4.006, 0.083, 8.868], [1.203, 2.833, 4.708], [4.304, 5.01, 0.687], [8.699, 9.439, 7.666], [1.976, 5.254, 1.666], [0.643, 2.864, 7.218], [9.119, 8.642, 0.769], [3.16, 6.552, 7.918], [6.885, 3.199, 8.566], [6.031, 8.703, 4.908], [2.174, 0.639, 7.443], [5.5, 7.436, 7.142], [4.581, 8.144, 9.478], [6.651, 4.244, 0.038], [4.343, 9.042, 1.085], [10.729, 1.149, 10.707], [7.696, 10.78, 1.605], [10.439, 6.142, 1.123], [1.815, 0.419, 4.842], [3.81, 7.297, 5.133], [10.876, 4.57, 3.172]], "Si": [[6.389, 2.881, 10.045], [5.385, 8.454, 10.846], [6.652, 0.187, 0.433], [4.655, 6.91, 8.422], [5.611, 5.504, 10.792], [3.589, 5.75, 4.738], [7.359, 2.561, 7.184], [3.9, 10.601, 1.333], [7.638, 8.853, 4.735], [3.105, 10.15, 7.749], [3.444, 4.675, 1.99], [0.424, 4.872, 1.654], [0.192, 2.708, 10.281], [4.6, 3.197, 6.064], [8.771, 9.641, 2.007], [4.834, 8.283, 5.908], [0.714, 4.415, 4.609], [8.624, 10.758, 6.721]], "Ta": [[2.732, 1.645, 3.582], [0.866, 1.363, 6.168], [1.425, 7.172, 8.36], [3.355, 1.898, 9.0], [10.729, 7.734, 0.144], [10.131, 4.296, 7.554], [9.364, 7.654, 7.285], [0.688, 0.147, 1.176]]}}, "structure_relaxed_by_dft": {"cubic_cell_side_angstrom": 10.883, "positions_angstrom": {"O": [[8.727, 3.284, 6.744], [1.195, 1.374, 2.419], [6.024, 6.973, 0.426], [2.051, 9.068, 8.271], [2.07, 5.309, 4.728], [8.955, 5.89, 7.785], [4.165, 5.517, 3.205], [8.404, 7.762, 5.648], [8.008, 10.346, 5.311], [3.222, 3.149, 2.445], [3.957, 2.28, 4.915], [0.692, 5.442, 8.274], [3.629, 0.11, 2.869], [4.468, 4.783, 5.722], [3.885, 2.877, 7.436], [0.796, 9.115, 0.888], [4.762, 2.561, 9.989], [10.064, 3.328, 9.245], [6.458, 9.602, 10.531], [4.009, 9.56, 6.538], [10.608, 4.831, 5.739], [7.669, 0.988, 7.399], [10.05, 10.515, 2.325], [7.127, 1.493, 10.512], [2.539, 0.099, 0.516], [5.297, 5.636, 9.191], [10.227, 7.826, 9.196], [8.102, 8.779, 3.241], [6.2, 2.793, 6.095], [1.8, 2.57, 9.705], [10.123, 0.504, 6.405], [0.237, 7.666, 6.783], [1.524, 7.121, 10.283], [5.143, 0.592, 0.906], [0.272, 3.602, 0.719], [4.005, 0.102, 8.828], [1.175, 2.799, 4.702], [4.294, 4.952, 0.679], [8.782, 9.485, 7.693], [1.991, 5.361, 1.69], [0.681, 2.894, 7.208], [9.07, 8.605, 0.83], [3.145, 6.558, 7.929], [6.848, 3.192, 8.554], [6.004, 8.707, 4.92], [2.174, 0.668, 7.447], [5.487, 7.426, 7.15], [4.569, 8.122, 9.49], [6.645, 4.216, 0.029], [4.348, 9.013, 1.098], [10.751, 1.167, 10.691], [7.616, 10.767, 1.625], [10.434, 6.116, 1.093], [1.867, 0.445, 4.864], [3.799, 7.291, 5.13], [0.011, 4.561, 3.166]], "Si": [[6.393, 2.857, 10.04], [5.377, 8.42, 10.859], [6.613, 0.162, 0.411], [4.639, 6.897, 8.427], [5.6, 5.472, 10.79], [3.623, 5.741, 4.712], [7.38, 2.567, 7.175], [3.88, 10.563, 1.317], [7.61, 8.874, 4.766], [3.079, 10.148, 7.737], [3.43, 4.7, 2.008], [0.455, 4.892, 1.656], [0.248, 2.719, 10.265], [4.655, 3.209, 6.016], [8.713, 9.65, 2.024], [4.817, 8.27, 5.919], [0.741, 4.4, 4.595], [8.632, 10.772, 6.737]], "Ta": [[2.738, 1.613, 3.591], [0.857, 1.393, 6.175], [1.416, 7.179, 8.433], [3.38, 1.913, 8.933], [10.665, 7.736, 0.152], [10.158, 4.336, 7.548], [9.376, 7.665, 7.293], [0.641, 0.145, 1.179]]}}, "run_times": ["a learned potential's quench at 7 K/ps in LAMMPS, 4 melts to a run, 4 runs (400 atoms): 3,564 to 3,685 s each on 4 vCPUs (AMD EPYC).", "a learned potential's quench of 6 small cells in LAMMPS (82 atoms): 172 s on 4 vCPUs (AMD EPYC).", "r²SCAN relaxation, 6 runs (82 atoms): 32 to 66 s each on 16 vCPUs (AMD EPYC, Intel Xeon).", "r²SCAN single point, 6 runs (82 atoms): 5 to 8 s each on 16 vCPUs (AMD EPYC).", "HSE06 single point, 6 runs (82 atoms): 13 to 18 s each on 16 vCPUs (AMD EPYC)."]}